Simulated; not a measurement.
{"formula": "Zr4Cu2O", "space_group": "Fd-3m", "property": "magnetic ground state among collinear orders", "method": {"name": "r²SCAN", "program": "dft", "known_error": "On metals with no moment on V to Ni or in an f shell in our tests, it told rightly whether a magnet has a net moment or is an antiferromagnet in 4 of 7, gave moments to 7 of 18 that have no magnetic order, and made weak magnets' moments several times too large. Its competing phases and elements may have used any of our builds. Put on one zero, their energies agreed within 0.13 meV per atom in nine of ten, but about one magnetic run in fifty ended in another state."}, "notes": ["The moments are spins alone, and a site's is that within a sphere whose radius is about 0.4 of its atom's shortest bond.", "A label such as Zr1 counts that element's sites, in the structure's order."], "caution": "Some of these results are doubtful; see the notes after them.", "values": {"magnetic_order": "ferromagnetic", "kind_of_order_is_decided_in_this_method": false, "net_moment_μB_per_formula_unit": 1.23, "magnetisation_T": 0.12, "site_moments_μB": {"Zr1": 0.03, "Zr2": 0.14, "Cu": 0.04}, "spin_polarisation_at_fermi_level_percent": -14, "list_of_orders": [{"order": "parallel spins", "energy_meV_per_magnetic_atom": 0}, {"order": "no moments", "energy_meV_per_magnetic_atom": 15.6}]}, "structure": {"origin_choice": 2, "cell": {"a": 12.271}, "sites": [["Zr", "16c", 0, 0, 0], ["Zr", "48f", 0.4424, 0.125, 0.125], ["Cu", "32e", 0.2083, 0.2083, 0.2083], ["O", "16d", 0.5, 0.5, 0.5]], "relaxed_in": "r²SCAN", "starting_structure": "a guess, made by putting other elements into another crystal's structure, and relaxing or resizing it with learned potentials"}, "ground_state": {"method": "r²SCAN", "program": "dft", "energy_above_hull_meV_per_atom": 0}, "notes_on_the_results": {"notes": ["By their coarse meshes of k-points, the list's energies can be several meV off.", "The polarisation is averaged over about 0.1 eV, and is negative since it favours the minority spin.", "The magnetic order is undecided, since a rougher run with opposed spins, which are slight within the atomic spheres, ended near or below parallel spins and wasn't followed up. The values are for the lowest of the other states. The pairs that O bridges at over 140° are Zr–O–Zr at 4.56 Å (180°). DFT often gives a metal weak moments that the real one lacks, so this one's may not be real.", "No state is clearly lower than this one, of those found from eight collinear starts. The list's distances and energies, per magnetic atom, are from rougher runs with fewer k-points, on the structure relaxed from parallel spins. With the two compared states relaxed and with the full k-points, the best other state lies 15.3 meV per magnetic atom higher. One rougher run, whose opposed spins are slight within the atomic spheres, ended 3.7 meV per magnetic atom above parallel spins, and isn't counted among the other states. So parallel spins may lead by less or not at all. The atoms that count as magnetic here are 3/4 of the Zr."]}}